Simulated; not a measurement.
{"property": "segregation of a dopant, solute or vacancy to a planar fault", "host": "AlP", "host_structure": "zinc-blende", "fault": "intrinsic stacking fault on (1 1 1)", "guest": "Sc on a site of Al, neutral", "series": ["Guests on sites of Al at the intrinsic stacking fault on (1 1 1) in zinc-blende AlP"], "definition": "A segregation energy is that of the cell with the guest at a site, less that with it at the reference, 12.3 Å from the fault's middle. A negative one means that the fault binds the guest. The record is for this charge alone, which needn't be the stable one.", "method": "r²SCAN in VASP 6.6.1, with plane waves and PAW, in a fixed periodic cell of 192 sites, in which the faults lie 25 Å apart and the guest 13.4 Å from its images. The learned potential PET-MAD, which knows no charge, relaxed 24 starts, with the guest or its neighbours pushed off each site. r²SCAN relaxed every atom, from each ideal site, shaken and without symmetry. It took the PAW files P, Al and Sc_sv, and our own optimiser moved the atoms. Any Bader charges are critic2's, on VASP's grid, and any moments are within the PAW spheres. The plane waves had a cutoff of 350 eV, with Gaussian smearing of 0.01 eV, and energies are taken to zero width. The k-mesh was 2×2×1, shifted off Γ. Each final structure was run with and without spin, unless it had closed shells and a gap of over 0.4 eV, and the lower state kept. HSE06 and PBEsol repeated the main sites as single points on r²SCAN's structures, at 350 and 350 eV. The structures were scaled by 1.000 for PBEsol, which brings the pure host to that functional's own volume. HSE06 began from r²SCAN's spin, at the one k-point (¼, ¼, ¼) and with a coarser grid for the orbitals, and its energies add r²SCAN's change from those to its own mesh and grid. There is no spin–orbit coupling, and no vibration or temperature. Neighbours are listed out to 2.89 Å, or to 1.22 times the nearest one's distance if that is more. The clean fault's and the perfect crystal's values are from smaller cells, with their own meshes and cutoffs.", "known_errors": "No segregation energy has been checked against a measurement. Wider or longer cells moved ten guests' energies by 0.003 eV (3%) on average, and at most by 0.019. A search with about three times the starts, and harder shakes, changed one of 32 cases drawn at random by over 0.01 eV: an interstitial H, by 0.08. None of those guests had a lone pair. Any checks and tests that are quoted were made in another program, our DFT code, on like cells. On 33 cases in semiconductors, the two programs' segregation energies differed on average by 0.005 eV (2%) in r²SCAN and 0.004 (2%) in HSE06, and at most by 0.04 of 1.5 eV.", "segregation_energy_on_the_site_nearest_the_fault's_middle_eV": {"r2SCAN": -0.084, "HSE06": -0.079, "PBEsol": -0.071}, "agreement": "The methods agree on the sign. They span 0.013, or 17% of their mean size.", "sites": [{"height_ang": 0.4, "segregation_energy_eV": {"r2SCAN": -0.084, "HSE06": -0.079, "PBEsol": -0.071}, "r2SCAN": {"without_the_guest": {"stacking": "hexagonal", "neighbours_ang": "3 P at 2.371, 1 P at 2.377"}, "neighbours_ang": "3 P at 2.525, 1 P at 2.541", "move_off_the_site_ang": 0.07, "bader_charge_e": 1.7, "gap_on_a_mesh_that_misses_the_band_edges_eV": 2.25}}, {"height_ang": -2.77, "segregation_energy_eV": {"r2SCAN": -0.029, "HSE06": -0.031, "PBEsol": -0.028}, "r2SCAN": {"without_the_guest": {"stacking": "hexagonal", "neighbours_ang": "3 P at 2.371, 1 P at 2.377"}, "neighbours_ang": "4 P at 2.523", "move_off_the_site_ang": 0.01, "bader_charge_e": 1.7, "gap_on_a_mesh_that_misses_the_band_edges_eV": 2.24}}, {"height_ang": 3.56, "segregation_energy_eV": {"r2SCAN": -0.063}, "r2SCAN": {"without_the_guest": {"stacking": "cubic", "neighbours_ang": "4 P at 2.369"}, "neighbours_ang": "3 P at 2.523, 1 P at 2.544", "move_off_the_site_ang": 0.07, "bader_charge_e": 1.7, "gap_on_a_mesh_that_misses_the_band_edges_eV": 2.24}}, {"height_ang": -5.94, "segregation_energy_eV": {"r2SCAN": -0.001}, "r2SCAN": {"without_the_guest": {"stacking": "cubic", "neighbours_ang": "4 P at 2.369"}, "neighbours_ang": "4 P at 2.522", "move_off_the_site_ang": 0.01, "bader_charge_e": 1.7, "gap_on_a_mesh_that_misses_the_band_edges_eV": 2.2}}, {"height_ang": 9.88, "segregation_energy_eV": {"r2SCAN": 0.0}, "r2SCAN": {"without_the_guest": {"stacking": "cubic", "neighbours_ang": "4 P at 2.369"}, "neighbours_ang": "4 P at 2.523", "move_off_the_site_ang": 0.01, "bader_charge_e": 1.7, "gap_on_a_mesh_that_misses_the_band_edges_eV": 2.2}}, {"height_ang": -12.26, "role": "the reference", "stands_at_eV": 0.0, "r2SCAN": {"without_the_guest": {"stacking": "cubic", "neighbours_ang": "4 P at 2.369"}, "neighbours_ang": "4 P at 2.522", "move_off_the_site_ang": 0.01, "bader_charge_e": 1.7, "gap_on_a_mesh_that_misses_the_band_edges_eV": 2.19}}], "change_in_the_fault's_energy_for_each_percent_of_those_sites_mJ_per_m2": {"about": "It's an estimate for dilute guests spread at random, with no segregation. One part sums the energies on the 4 atomic planes of Al nearest the fault, and is uncertain by about 0.2, from the reference alone. The other is from the fault's own stress, as each per cent changes the lattice by +0.086%, taken as alike along all axes.", "r2SCAN": -1.8, "its_parts": {"from_the_sites": -2.2, "from_the_lattice": 0.4}}, "relaxation_volume_at_the_reference_from_the_cell's_pressure_r2SCAN_ang3": 10.5, "clean_fault_r2SCAN": {"energy_mJ_per_m2": 22.9, "expansion_along_the_normal_ang": 0.022, "volume_for_each_site_ang3": 20.5}, "perfect_crystal_r2SCAN": {"space_group": "F-43m (216)", "unstrained_cell_to_which_the_indices_refer": {"a_ang": 5.472, "b_ang": 5.472, "c_ang": 5.472, "alpha": 90.0, "beta": 90.0, "gamma": 90.0}, "bulk_modulus_at_fixed_shape_and_sites_GPa": 91, "unstrained_gap_on_its_own_denser_mesh_eV": 1.92}, "structures_r2SCAN": {"about": "The atoms are those nearest the guest, in Å from it, with z along the fault's normal.", "cell_ang": [[11.608, -6.702, 0.0], [0.0, 13.404, 0.0], [0.0, 0.0, 25.297]], "at_a_height_of_0.4_ang": ["Sc 0.000 0.000 0.000", "P -2.081 -1.201 -0.779", "P 0.001 2.402 -0.780", "P 2.081 -1.200 -0.780", "P 0.000 0.000 2.541", "Al -1.962 -1.133 -3.132", "Al 0.001 2.269 -3.132", "Al 1.965 -1.133 -3.133", "P 0.001 0.001 -3.871", "Al -1.960 -3.390 0.068", "Al 1.962 -3.389 0.068", "Al -1.954 3.393 0.069", "Al 1.956 3.393 0.068", "Al 3.917 -0.002 0.068", "Al -3.916 -0.002 0.069", "Al 0.001 2.248 3.255", "Al -1.946 -1.124 3.255", "Al 1.947 -1.123 3.255"], "at_the_reference": ["Sc 0.000 0.000 0.000", "P 2.056 1.187 -0.850", "P 0.000 -2.374 -0.850", "P -2.056 1.187 -0.851", "P 0.000 0.000 2.525", "Al 1.956 3.382 -0.010", "Al 3.907 0.003 -0.010", "Al -1.951 -3.385 -0.010", "Al 1.951 -3.386 -0.010", "Al -3.907 0.003 -0.010", "Al -1.957 3.382 -0.010", "Al -1.955 -1.129 3.193", "Al 1.955 -1.129 3.193", "Al 0.000 2.257 3.193", "Al 1.957 1.130 -3.202", "Al 0.000 -2.260 -3.202", "Al -1.957 1.130 -3.203"]}, "run_times": ["r²SCAN relaxation of the perfect crystal, in VASP (2 atoms): 87 s on 16 vCPUs (Intel Xeon).", "r²SCAN relaxation of a fault, with single points of it and of the perfect crystal, in VASP (16 atoms): 332 s on 32 vCPUs (AMD EPYC).", "a search of a guest's sites and forms on the learned potential PET-MAD (192 atoms): 127 s on 16 vCPUs (AMD EPYC).", "r²SCAN runs of the wide cell without a guest, in VASP, 2 runs (192 atoms): 679 to 2,170 s each on 32 vCPUs (AMD EPYC).", "r²SCAN relaxation and single point of a guest at one site, in VASP, 6 runs (192 atoms): 1,187 to 1,811 s each on 32 vCPUs (AMD EPYC, Intel Xeon).", "HSE06 single points on r²SCAN's structures, in VASP, 3 runs (192 atoms): 1,481 to 2,176 s each on 32 vCPUs (AMD EPYC).", "PBEsol search for the perfect crystal's volume, in VASP (2 atoms): 7 s on 16 vCPUs (Intel Xeon).", "PBEsol single points on r²SCAN's structures, in VASP, 3 runs (192 atoms): 269 to 335 s each on 32 vCPUs (AMD EPYC)."]}